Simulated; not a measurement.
{"formula": "Nb6W5Mn", "space_group": "Immm", "property": "orbital make-up of the electronic states", "method": {"name": "r²SCAN, with Löwdin's projections of the states", "program": "our DFT code", "known_error": "In our tests on 61 crystals, our DFT code and VASP agreed within 0.05 eV on a centre and 1 point on a share nine times in ten, but another choice of orbitals often changes a share by 10 to 60% of itself, and typically moves a centre by 0.1 eV, or by 0.3 for an early metal's d and 0.7 for a metal's p."}, "notes": ["Our DFT code projects the states on free atoms' orbitals, made orthogonal by Löwdin's method, and our own script averages over energy, so counts and shares are approximate.", "A shell's centre is the mean energy of the middle 80% of its filled states, over all its element's atoms, and its marks are the means around their 10% and 90% points. Its count includes its share of the bonds, so a formally empty shell has one too.", "Energies are from the Fermi level, and states are counted down to −12 eV, or −17 for Nb 4d and W 5d. A shell may have gaps between its marks, so its centre is a mean and needn't be a level. Weight in a distant band can pull a mark far out, and the centre too.", "Densities of states are of both spins, and are converged to about 5%, except beside narrow peaks and in dips. Those at the Fermi level are averaged over about 0.1 eV, so beside a steep edge they take in its tail.", "The rest of the states lies in shells that aren't named, such as most elements' outer s, or in no orbital, as between the atoms. Most metals' empty p shells aren't projected on, so their neighbours' counts and shares take in part of that weight.", "These states are calculated without spin–orbit coupling, which would split W 5d.", "The remaining notes are on the crystal's structure and ground state.", "r²SCAN can give a metal moments that are too large, or that the real one lacks, and can choose the wrong order."], "values": {"filled_shells": {"Nb 4d": {"electrons_per_atom": 4.3, "centre_eV": -2.23, "lower_mark_eV": -4.2, "upper_mark_eV": -0.6}, "W 5d": {"electrons_per_atom": 5.0, "centre_eV": -2.09, "lower_mark_eV": -4.0, "upper_mark_eV": -0.6}, "Mn 3d": {"electrons_per_atom": 5.6, "centre_eV": -2.47, "lower_mark_eV": -3.7, "upper_mark_eV": -0.6}}, "states_at_the_fermi_level_per_eV_per_atom": 0.57, "mean_states_per_eV_per_atom_in_ranges_from_the_fermi_level": {"−1.5 to 0 eV": 1.18, "−0.3 to 0 eV": 0.7, "0 to 0.3 eV": 0.58, "0 to 1.5 eV": 0.55}, "shares_at_the_fermi_level_percent": {"Nb 4d": 38, "W 5d": 31, "Mn 3d": 13, "the rest": 17}, "states_at_the_fermi_level_per_eV_per_atom_of_its_element": {"Nb 4d": 0.44, "W 5d": 0.42, "Mn 3d": 0.91}}, "structure": {"cell": {"a": 4.548, "b": 6.428, "c": 13.681}, "sites": [["Nb", "4g", 0, 0.2478, 0], ["Nb", "8l", 0, 0.2511, 0.3327], ["W", "2b", 0, 0.5, 0.5], ["W", "4i", 0, 0, 0.1669], ["W", "4j", 0.5, 0, 0.3358], ["Mn", "2c", 0.5, 0.5, 0]], "relaxed_in": "r²SCAN", "starting_structure": "a guess, made by putting other elements into a known structure and scaling its cell"}, "ground_state": {"method": "r²SCAN", "program": "our DFT code", "energy_above_hull_meV_per_atom": 50, "magnetic_order": "antiferromagnetic"}, "notes_on_the_results": {"notes": ["Within 1.5 eV of the Fermi level the density of states, per eV and atom and averaged over about 0.1 eV, is highest (1.52) at −0.90 eV. Within 1.5 eV of the Fermi level it is lowest (0.47) at +1.20 eV."]}, "run_times": {"this_property": ["Our DFT code, r²SCAN single point with density of states (24 atoms, 144 k-points, 750-point k-mesh for the density of states, spin-polarised): 2.2 min on 16 vCPUs (AMD EPYC)."]}}